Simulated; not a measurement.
{"formula": "Zr4InSi", "space_group": "P4/mcc", "property": "Bader charges", "method": {"name": "r²SCAN, with Bader's analysis of the density", "program": "our DFT code", "known_error": "In our tests on over 100 crystals, our DFT code's and VASP's mean charges of an element differed by 0.01 e in the median, and by about 0.3 e at most, in perchlorates, where our DFT code's match a calculation with all the electrons."}, "notes": ["A Bader charge is not an oxidation state: in a salt it's usually smaller, and in an alloy it also counts how the atoms share the space.", "Our own script averages the atoms' charges, and gives any maximum of the density on a bond between two like atoms of a non-metal or metalloid to those atoms.", "Electrons between the atoms, as in an electride, count as an atom's unless the density has a maximum there."], "structure": {"cell": {"a": 6.776, "c": 5.53}, "sites": [["Zr", "8m", 0.1662, 0.36, 0], ["In", "2a", 0, 0, 0.25], ["Si", "2c", 0.5, 0.5, 0.25]], "relaxed_in": "r²SCAN", "starting_structure": "a guess, made by putting other elements into a known structure and scaling its cell"}, "values": {"mean_charges_e": {"Zr": 0.79, "In": -1.34, "Si": -1.81}, "mean_basin_volumes_Å3": {"Zr": 19.5, "In": 26.1, "Si": 22.8}}, "ground_state": {"method": "r²SCAN", "program": "our DFT code", "energy_above_hull_meV_per_atom": 63, "magnetic_order": "none"}, "run_times": {"this_property": ["Our DFT code, r²SCAN single point with Bader charges (12 atoms, 360 k-points): 43 s on 4 vCPUs (AMD EPYC)."]}}